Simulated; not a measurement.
{"formula": "Zn(HF)2(AsF6)2", "space_group": "P-1", "property": "effective masses", "method": {"name": "r²SCAN+rVV10 without spin–orbit coupling or phonons, as the bare bands' conductivity masses, averaged over each edge's carriers at 300 K", "program": "The DFT code and BoltzTraP2 26.3.1", "known_error": "We have no test on bands as narrow as its holes', whose masses depend strongly on the functional, and whose real carriers often hop as small polarons, while in our tests the electrons' masses of 12 semiconductors were 8% off HSE06's."}, "notes": ["A carrier's mass is the harmonic mean over directions.", "The distance to the next band is the least at one k-point, among the states within 0.1 eV of the edge.", "Coordinates of k are in the reciprocal axes of the conventional cell.", "The remaining notes are on the crystal's structure and ground state.", "The gap of a halide in r²SCAN+rVV10 is typically 25 to 35% too narrow, by our tests."], "structure": {"cell": {"a": 4.603, "b": 6.621, "c": 7.446, "alpha": 88.03, "beta": 86.88, "gamma": 77.85}, "sites": [["Zn", "1a", 0, 0, 0], ["As", "2i", 0.4049, 0.2722, 0.2766], ["H", "2i", 0.0256, 0.3546, 0.8371], ["F", "2i", 0.1562, 0.3052, 0.4541], ["F", "2i", 0.126, 0.211, 0.8317], ["F", "2i", 0.1394, 0.4253, 0.137], ["F", "2i", 0.2608, 0.0581, 0.2038], ["F", "2i", 0.355, 0.7734, 0.9266], ["F", "2i", 0.327, 0.8904, 0.6112], ["F", "2i", 0.4575, 0.5132, 0.6898]], "relaxed_in": "r²SCAN+rVV10", "starting_structure": "a guess, made by putting other elements into another crystal's structure, and relaxing or resizing it with learned potentials"}, "values": {"electron_mass_mₑ": 0.82, "electron_masses_by_direction_mₑ": {"at 18° from [1−10]": 0.74, "at 20° from a": 0.81, "at 22° from the normal to the ab plane": 0.94}, "electron_density_of_states_mass_mₑ": 0.81, "effective_density_of_conduction_states_at_300_K_per_cm3": 1.8e+19, "conduction_bottom_at": "Γ", "distance_to_the_next_conduction_band_eV": 1.25, "hole_mass_mₑ": 10, "hole_masses_by_direction_mₑ": {"at 17° from [1−1−1]": 4.9, "at 26° from [111]": 15, "at 9° from [01−1]": 34}, "hole_density_of_states_mass_mₑ": 11, "effective_density_of_valence_states_at_300_K_per_cm3": 9.4e+20, "valence_top_at": "zone-boundary point k = (0, 0, 0.5)", "distance_to_the_next_valence_band_eV": 0.0}, "ground_state": {"method": "r²SCAN+rVV10", "program": "dft", "energy_above_hull_meV_per_atom": 6, "magnetic_order": "none"}, "run_times": {"this_property": ["r²SCAN+rVV10 single point with band energies, 5 runs (19 atoms, 40 k-points): from 18 s to 23 s (both of those: bands at 320 k-points) on 16 vCPUs, summing to 1.7 min.", "BoltzTraP2, band interpolation and Boltzmann transport (19 atoms, 9 bands, 641 irreducible k-points): 9 s on 4 vCPUs (Intel Xeon).", "Together these used 27 vCPU-minutes."]}}